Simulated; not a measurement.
{"material": "Fm-3m Cs₂PtCl₆(100) on I4/mmm Ca₂ZnN₂(001)", "family": "junctions of semiconductors and insulators", "design": {"substrate": "Ca2ZnN2", "film": "Cs2PtCl6", "fit": 1}, "method": "One abrupt interface between two stoichiometric slabs in vacuum, at 0 K, with the film strained to the substrate. Indices are on the axes of each space group's standard setting. Each crystal was relaxed beforehand in r²SCAN+rVV10 in VASP. The learned potential PET-MAD ranked its faces and endings, and with D3 chose the arrangement, and but for magnetic metals and some other magnets set the film's thinning and inner displacements and each slab's far face, which DFT holds as they are. r²SCAN+rVV10 in our DFT code (PAW, 480 eV, dipole correction) relaxed up to 6 Å on each side of the interface, and the same atoms of each slab alone, for up to three pairs of endings. The values are those of the pair with the highest work of separation less the cost of its two cuts, which is the potential's less what the bare slabs gain in DFT. Band edges are those of the unstrained bulk crystals in HSE06, plus any spin–orbit shift from r²SCAN in VASP, lined up by the atoms' potentials in each slab's middle, and followed to the interface along any field there.", "check_against_measurements": {"summary": "The valence offsets were compared with published measurements on 103 pairs, whatever face was measured, and the conduction offsets on 40, many of them derived from measured gaps. They were 0.91 and 0.93 eV off (root mean square). Half of the valence offsets were within 0.38 eV, but 19 missed by over 1 eV, and the worst by 3.9 eV. Sorted afterwards, those with a face that is said to be made neutral by a partly filled plane, or with a warning of a field, did no better than predicting no change, and those with a gap of over 6 eV were about 1.2 eV off. The work and the dipole are unchecked. About a fifth of the library was added after this comparison: most of its magnets, ordered alloys and semimetals, every crystal of over 24 atoms, and those with Pr, Nd or a noble gas.", "properties": {"valence offset": {"bar": "missed, with a mean error in a change of 0.92 eV, against a bar of 0.35 and 1.76 for predicting no change", "least_change_taken_as_resolved": "0.95 eV"}, "conduction offset": {"bar": "missed, with a mean error in a change of 0.70 eV, against a bar of 0.35 and 1.42 for predicting no change", "least_change_taken_as_resolved": "0.95 eV"}}}, "known_limit": "Our DFT code often warns that a k-mesh, which is shifted off Γ, lacks the crystal's symmetry. For 107 bulk crystals with that warning, the HSE06 gaps were within 0.1 eV of VASP's. Its effect on the slabs is untested.", "warnings": ["Nothing tests how far the two crystals would react in time, or whether this interface could be grown. Other faces, endings or oxygen contents can give very different values."], "caution": "Some of these results are doubtful; see the notes after them.", "substrate": {"formula": "Ca2ZnN2", "space_group": "I4/mmm", "lattice_lengths_A": [3.563, 3.563, 12.53], "face": "(001)", "cells_in_the_ending": 1, "outer_planes_before_relaxing": "CaN, Zn at 2.0 Å", "on_the_relaxed_bare_face": "each element's outermost atom lies at a depth of 0.0 Å for Ca, 0.2 Å for N and 2.0 Å for Zn", "hse06_gap_eV": 1.6, "r2scan_rvv10_gap_without_spin_orbit_coupling_eV": 0.94, "spin_orbit_coupling_included": true, "bare_ionisation_energy_eV": 2.53, "bare_electron_affinity_eV": 0.93}, "film": {"formula": "Cs2PtCl6", "space_group": "Fm-3m", "lattice_lengths_A": [10.153, 10.153, 10.153], "face": "(100)", "cells_in_the_ending": 1, "outer_planes_before_relaxing": "CsCl, PtCl₄ at 2.5 Å (the cut goes through a plane of Cs₂Cl₂, and leaves it partly filled, with CsCl)", "on_the_relaxed_bare_face": "each element's outermost atom lies at a depth of 0.0 Å for Cl, 0.1 Å for Cs and 2.3 Å for Pt", "note": "The lattice lengths are the unstrained crystal's, and the bare levels the strained film's.", "hse06_gap_eV": 3.15, "r2scan_rvv10_gap_without_spin_orbit_coupling_eV": 2.18, "spin_orbit_coupling_included": true, "bare_ionisation_energy_eV": 6.2, "bare_electron_affinity_eV": 3.05}, "fit": "1 cell of Cs₂PtCl₆(100) on 4 of Ca₂ZnN₂(001), with [01-1] along [010], in 50.8 Å² and 116 atoms; the film is strained by −0.7% and −0.7% in the plane and +0.9% along its normal", "values": {"valence_offset_eV": -2.12, "conduction_offset_eV": -0.57, "work_of_separation_J_per_m2": 0.32, "shortest_distance_across_A": 2.97, "interface_dipole_eV": 1.56, "alignment": "staggered (type II), with the lower conduction edge in Cs₂PtCl₆ and the higher valence edge in Ca₂ZnN₂"}, "standard_errors": {}, "definitions": {"valence_offset_eV": "The film's valence edge less the substrate's.", "conduction_offset_eV": "The film's conduction edge less the substrate's.", "work_of_separation_J_per_m2": "The energy to part the interface into two relaxed slabs, with the film still strained.", "shortest_distance_across_A": "The shortest distance between an atom of the substrate and one of the film.", "interface_dipole_eV": "How far joining raises the film's levels against the substrate's, from where a common vacuum level puts them."}, "search": ["the learned potential PET-MAD, with D3's dispersion, relaxed 32 placings, and has a work of separation of 0.37 J/m² for this one", "Ca₂ZnN₂ ends, before relaxing and in one cell of its face, in CaN, Zn at 2.0 Å", "Cs₂PtCl₆ ends, before relaxing and in one cell of its face, in CsCl, PtCl₄ at 2.5 Å (the cut goes through a plane of Cs₂Cl₂, and leaves it partly filled, with CsCl)"], "other_endings": [], "bonding": "shortest distance across 2.97 Å (Cl–Ca, the film's atom first); contacts within 1.17 times their covalent radii and 0.7 Å of both atoms' shortest: Cl–Ca 3.9 per nm² at 2.97 Å, Cs–Ca 3.9 per nm² at 3.57–3.58 Å, Cs–N 2.0 per nm² at 3.65 Å", "structure": {"cell_A": [[7.127, 0.0, 0.0], [0.0, 7.127, 0.0], [0.0, 0.0, 60.48]], "symbols": "Ca N Zn N Ca Ca N Zn N Ca Ca N Zn N Ca Ca N Zn N Ca Ca N Zn N Ca Ca N Zn N Ca Ca N Zn N Ca Ca N Zn N Ca Ca N Zn N Ca Ca N Zn N Ca Ca N Zn N Ca Ca N Zn N Ca Ca N Zn N Ca Ca N Zn N Ca Ca N Zn N Ca Ca N Zn N Ca Cs Cl Pt Cl Cl Cl Cl Cl Cs Cs Cl Pt Cl Cl Cl Cl Cl Cs Cs Cl Pt Cl Cl Cl Cl Cl Cs Cs Cl Pt Cl Cl Cl Cl Cl Cs", "substrate_atoms": 80, "positions_from_the_learned_potential_A": [[0.0, 0.0, 7.4], [1.78, 1.78, 7.64], [1.78, 1.78, 9.47], [1.78, 1.78, 11.29], [0.0, 7.13, 11.49], [1.78, 1.78, 13.66], [3.56, 3.56, 13.87], [0.0, 0.0, 15.7], [0.0, 0.0, 17.52], [1.78, 1.78, 17.74], [0.0, 0.0, 19.92], [1.78, 1.78, 20.14], [1.78, 1.78, 21.96], [1.78, 1.78, 23.79], [0.0, 0.0, 24.0], [1.78, 1.78, 26.17], [3.57, 3.56, 26.37], [7.11, 7.12, 28.18], [0.04, 7.11, 29.98], [1.79, 1.79, 30.15], [0.0, 3.56, 7.4], [1.78, 5.35, 7.64], [1.78, 5.35, 9.47], [1.78, 5.34, 11.29], [0.0, 3.56, 11.49], [1.78, 5.34, 13.66], [3.56, 7.13, 13.87], [0.0, 3.56, 15.7], [0.0, 3.56, 17.52], [1.78, 5.34, 17.74], [0.0, 3.56, 19.92], [1.78, 5.34, 20.14], [1.78, 5.34, 21.96], [1.78, 5.34, 23.79], [0.0, 3.56, 24.0], [1.78, 5.34, 26.17], [3.57, 0.0, 26.35], [7.08, 3.56, 28.2], [7.12, 3.55, 30.01], [1.79, 5.3, 30.15], [3.56, 0.0, 7.4], [5.34, 1.78, 7.64], [5.35, 1.78, 9.47], [5.35, 1.78, 11.29], [3.56, 7.13, 11.49], [5.34, 1.78, 13.66], [7.13, 3.56, 13.87], [3.56, 0.0, 15.7], [3.56, 0.0, 17.52], [5.34, 1.78, 17.74], [3.56, 0.0, 19.92], [5.34, 1.78, 20.14], [5.34, 1.78, 21.96], [5.34, 1.78, 23.79], [3.56, 0.0, 24.0], [5.35, 1.78, 26.17], [7.12, 3.57, 26.37], [3.59, 7.12, 28.17], [3.53, 7.11, 29.98], [5.35, 1.74, 30.45], [3.56, 3.56, 7.4], [5.34, 5.35, 7.64], [5.35, 5.35, 9.47], [5.35, 5.34, 11.29], [3.56, 3.56, 11.49], [5.34, 5.34, 13.66], [7.13, 7.13, 13.87], [3.56, 3.56, 15.7], [3.56, 3.56, 17.52], [5.34, 5.34, 17.74], [3.56, 3.56, 19.92], [5.34, 5.34, 20.14], [5.34, 5.34, 21.96], [5.34, 5.34, 23.79], [3.56, 3.56, 24.0], [5.34, 5.34, 26.17], [7.12, 0.0, 26.35], [3.62, 3.56, 28.2], [3.57, 3.55, 30.01], [5.35, 5.35, 30.45], [5.28, 3.55, 52.99], [1.72, 3.55, 53.08], [1.72, 3.55, 50.73], [3.36, 5.21, 50.72], [0.07, 1.88, 50.72], [0.07, 5.2, 50.72], [3.37, 1.88, 50.72], [1.72, 3.54, 48.39], [1.72, 7.11, 48.15], [5.28, 3.55, 48.1], [5.28, 7.11, 47.88], [5.28, 7.11, 45.54], [6.93, 1.64, 45.54], [3.63, 5.46, 45.54], [3.62, 1.64, 45.54], [6.93, 5.46, 45.55], [5.28, 7.11, 43.2], [5.28, 3.55, 42.98], [1.71, 7.11, 42.98], [1.72, 3.55, 42.76], [1.71, 3.55, 40.42], [3.37, 5.2, 40.42], [0.06, 1.89, 40.42], [0.06, 5.2, 40.42], [3.37, 1.9, 40.42], [1.71, 3.54, 38.07], [1.73, 7.1, 37.94], [5.28, 3.54, 37.9], [5.29, 7.11, 37.55], [5.3, 7.1, 35.24], [6.92, 1.68, 35.24], [3.67, 5.41, 35.25], [3.67, 1.67, 35.25], [6.92, 5.4, 35.25], [5.29, 7.1, 32.81], [1.72, 7.1, 33.24]], "relaxed_positions_A": [[0.0, 0.0, 7.4], [1.78, 1.78, 7.64], [1.78, 1.78, 9.47], [1.78, 1.78, 11.29], [0.0, 7.13, 11.49], [1.78, 1.78, 13.66], [3.56, 3.56, 13.87], [0.0, 0.0, 15.7], [0.0, 0.0, 17.52], [1.78, 1.78, 17.74], [0.0, 0.0, 19.92], [1.78, 1.78, 20.14], [1.78, 1.78, 21.96], [1.78, 1.78, 23.79], [0.0, 0.0, 24.0], [1.78, 1.78, 26.18], [3.57, 3.56, 26.38], [7.11, 7.12, 28.2], [0.04, 7.12, 30.01], [1.78, 1.81, 30.17], [0.0, 3.56, 7.4], [1.78, 5.35, 7.64], [1.78, 5.35, 9.47], [1.78, 5.34, 11.29], [0.0, 3.56, 11.49], [1.78, 5.34, 13.66], [3.56, 7.13, 13.87], [0.0, 3.56, 15.7], [0.0, 3.56, 17.52], [1.78, 5.34, 17.74], [0.0, 3.56, 19.92], [1.78, 5.34, 20.14], [1.78, 5.34, 21.96], [1.78, 5.34, 23.79], [0.0, 3.56, 24.0], [1.78, 5.34, 26.18], [3.57, -0.0, 26.37], [7.08, 3.56, 28.21], [7.12, 3.55, 30.03], [1.78, 5.3, 30.17], [3.56, 0.0, 7.4], [5.34, 1.78, 7.64], [5.35, 1.78, 9.47], [5.35, 1.78, 11.29], [3.56, 7.13, 11.49], [5.34, 1.78, 13.66], [7.13, 3.56, 13.87], [3.56, 0.0, 15.7], [3.56, 0.0, 17.52], [5.34, 1.78, 17.74], [3.56, 0.0, 19.92], [5.34, 1.78, 20.14], [5.34, 1.78, 21.96], [5.34, 1.78, 23.79], [3.56, 0.0, 24.0], [5.35, 1.78, 26.18], [7.12, 3.56, 26.38], [3.58, 7.12, 28.19], [3.52, 7.12, 30.0], [5.34, 1.75, 30.44], [3.56, 3.56, 7.4], [5.34, 5.35, 7.64], [5.35, 5.35, 9.47], [5.35, 5.34, 11.29], [3.56, 3.56, 11.49], [5.34, 5.34, 13.66], [7.13, 7.13, 13.87], [3.56, 3.56, 15.7], [3.56, 3.56, 17.52], [5.34, 5.34, 17.74], [3.56, 3.56, 19.92], [5.34, 5.34, 20.14], [5.34, 5.34, 21.96], [5.34, 5.34, 23.79], [3.56, 3.56, 24.0], [5.35, 5.35, 26.18], [7.12, -0.0, 26.37], [3.61, 3.56, 28.21], [3.57, 3.55, 30.03], [5.34, 5.36, 30.44], [5.29, 3.54, 52.97], [1.73, 3.54, 53.07], [1.73, 3.54, 50.71], [3.37, 5.2, 50.7], [0.08, 1.88, 50.7], [0.08, 5.2, 50.7], [3.38, 1.88, 50.7], [1.73, 3.54, 48.38], [1.73, 7.1, 48.14], [5.29, 3.54, 48.09], [5.29, 7.11, 47.87], [5.29, 7.11, 45.53], [6.94, 1.63, 45.53], [3.64, 5.45, 45.53], [3.63, 1.63, 45.53], [6.94, 5.46, 45.53], [5.29, 7.11, 43.19], [5.29, 3.54, 42.97], [1.72, 7.11, 42.97], [1.72, 3.54, 42.75], [1.72, 3.54, 40.41], [3.38, 5.2, 40.41], [0.07, 1.89, 40.41], [0.07, 5.2, 40.41], [3.38, 1.89, 40.41], [1.72, 3.54, 38.07], [1.73, 7.11, 37.9], [5.29, 3.54, 37.87], [5.29, 7.11, 37.67], [5.29, 7.11, 35.29], [6.92, 1.67, 35.3], [3.66, 5.42, 35.3], [3.66, 1.67, 35.3], [6.92, 5.42, 35.3], [5.29, 7.11, 32.83], [1.72, 7.11, 33.25]], "largest_force_eV_per_A": 0.029}, "notes_on_the_results": {"warnings": ["Cs₂PtCl₆'s bare levels, and so the dipole, are those of its partly filled plane, and may be far from a real surface's. So may the line-up, where the crystals hardly bond."]}, "run_times": ["structure search with the learned potential PET-MAD and D3 (116 atoms): 153 s on 16 vCPUs (AMD EPYC).", "r²SCAN+rVV10 potentials and edges of a bulk crystal in our DFT code, 2 runs (5 to 9 atoms): 7 to 8 s each on 16 vCPUs (AMD EPYC, Intel Xeon).", "HSE06 band edges of a bulk crystal in our DFT code, 2 runs (5 to 9 atoms): 6 to 10 s each on 16 vCPUs (AMD EPYC).", "r²SCAN+rVV10 relaxation of a slab in our DFT code, 3 runs (36 to 116 atoms): 55 to 287 s each on 16 vCPUs (AMD EPYC).", "r²SCAN+rVV10 single point of a slab in our DFT code, 3 runs (36 to 116 atoms): 22 to 291 s each on 16 vCPUs (AMD EPYC)."]}